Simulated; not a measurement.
{"series": "Wet etching by H₃O⁺ (hydrolysis), with 6 further water molecules: Si–NHSiH₃, with OH or F on the centre", "what_changes": "the number of F groups on the centre", "about": "These values are gathered from the members' own records, and the series may have further members that aren't given here. A pair of members is compared in the methods that have both. The methods disagree on it if two put it in opposite orders, each by more than any stated margin, and it's otherwise too close to tell if one is within that margin. Signs are counted likewise. A percentage is null where the mean size is within the margin. Agreement between methods doesn't show that they're right.", "quantities": [{"quantity": "the free-energy barrier at 25 °C, in kJ/mol, as the largest rise from the separate reactants, their complex or an intermediate", "methods_and_checks": ["Each cluster is a free molecule, whose name gives the bond that breaks after a dash, or as atoms 1 and 2 of its SMILES, and one step's rate isn't a film's etch rate. The functionals' values are def2-TZVPD single points by PySCF 2.15.1, in SMD water unless another continuum is named, on B3LYP-D4's structures, which a learned potential proposed, and with B3LYP-D4's vibrations. Any CCSD(T) is Psi4 1.11's DLPNO, with MP2's correction to the basis limit and ωB97M-V's solvation. The separate reactants are the cluster alone, and the etchant with its waters, each at 1 mol/L but for water, which is pure. Every method's barrier is along the path whose top is the lowest found by ωB97M-V, though it may start from a minimum beside that path, and every method's highest free energy is on that same path, which needn't be the lowest by the other methods. These calculations missed their check against measurements. ωB97M-V's barriers are 13 kJ/mol (17%) off on average for molecules in water, and order 49 of 53 clearly different pairs rightly, but its differences are about as far off as the measured ones are large. Against films' etch rates it's 27 kJ/mol (30%) off for Si, Ge and their compounds, and 44 (54%) too low for metals' oxides. It orders only 24 of 35 clear pairs of films rightly, and wrongly makes nitride faster than silica in dilute HF, and Ge slower than Si in H₂O₂.", "Water's own path also runs in such a bath, so a barrier above water's doesn't mean that this etchant slows the step."], "members": [{"member": "Si(OH)₃–NHSiH₃", "note": "Associative.", "ωB97M-V": 39.1, "PBE0-D3(BJ)": 42.9, "r²SCAN-D4": 37.2, "LC-ωPBE-D3(BJ)": 46.9, "ωB97M-V in C-PCM": 37.1}, {"member": "SiF₃–NHSiH₃", "note": "Associative.", "ωB97M-V": 40.2, "PBE0-D3(BJ)": 40.7, "r²SCAN-D4": 35.0, "LC-ωPBE-D3(BJ)": 45.1, "ωB97M-V in C-PCM": 49.8}], "agreement": {"margin": 4.0, "all methods": {"on_each_member's_sign": {"agree": 2, "disagree": 0}, "on_each_pair's_order": {"agree": 0, "disagree": 0, "too_close_to_tell": 1}}, "PBE0-D3(BJ) against ωB97M-V": {"on_each_member's_sign": {"agree": 2, "disagree": 0}, "on_each_pair's_order": {"agree": 0, "disagree": 0, "too_close_to_tell": 1}, "mean_difference": 2.15, "mean_absolute_difference_as_percent_of_the_mean_size": 5.4, "mean_absolute_difference_in_changes_between_members_as_percent_of_their_mean_size": null}, "r²SCAN-D4 against ωB97M-V": {"on_each_member's_sign": {"agree": 2, "disagree": 0}, "on_each_pair's_order": {"agree": 0, "disagree": 0, "too_close_to_tell": 1}, "mean_difference": -3.55, "mean_absolute_difference_as_percent_of_the_mean_size": 9.0, "mean_absolute_difference_in_changes_between_members_as_percent_of_their_mean_size": null}, "LC-ωPBE-D3(BJ) against ωB97M-V": {"on_each_member's_sign": {"agree": 2, "disagree": 0}, "on_each_pair's_order": {"agree": 0, "disagree": 0, "too_close_to_tell": 1}, "mean_difference": 6.35, "mean_absolute_difference_as_percent_of_the_mean_size": 16.0, "mean_absolute_difference_in_changes_between_members_as_percent_of_their_mean_size": null}, "ωB97M-V in C-PCM against ωB97M-V": {"on_each_member's_sign": {"agree": 2, "disagree": 0}, "on_each_pair's_order": {"agree": 0, "disagree": 0, "too_close_to_tell": 1}, "mean_difference": 3.8, "mean_absolute_difference_as_percent_of_the_mean_size": 14.6, "mean_absolute_difference_in_changes_between_members_as_percent_of_their_mean_size": null}}}, {"quantity": "the path's highest free energy above the separate reactants at 25 °C, in kJ/mol", "methods_and_checks": ["Each cluster is a free molecule, whose name gives the bond that breaks after a dash, or as atoms 1 and 2 of its SMILES, and one step's rate isn't a film's etch rate. The functionals' values are def2-TZVPD single points by PySCF 2.15.1, in SMD water unless another continuum is named, on B3LYP-D4's structures, which a learned potential proposed, and with B3LYP-D4's vibrations. Any CCSD(T) is Psi4 1.11's DLPNO, with MP2's correction to the basis limit and ωB97M-V's solvation. The separate reactants are the cluster alone, and the etchant with its waters, each at 1 mol/L but for water, which is pure. Every method's barrier is along the path whose top is the lowest found by ωB97M-V, though it may start from a minimum beside that path, and every method's highest free energy is on that same path, which needn't be the lowest by the other methods. These calculations missed their check against measurements. ωB97M-V's barriers are 13 kJ/mol (17%) off on average for molecules in water, and order 49 of 53 clearly different pairs rightly, but its differences are about as far off as the measured ones are large. Against films' etch rates it's 27 kJ/mol (30%) off for Si, Ge and their compounds, and 44 (54%) too low for metals' oxides. It orders only 24 of 35 clear pairs of films rightly, and wrongly makes nitride faster than silica in dilute HF, and Ge slower than Si in H₂O₂.", "Water's own path also runs in such a bath, so a barrier above water's doesn't mean that this etchant slows the step."], "members": [{"member": "Si(OH)₃–NHSiH₃", "ωB97M-V": 39.1, "PBE0-D3(BJ)": 42.9, "r²SCAN-D4": 37.2, "LC-ωPBE-D3(BJ)": 46.9, "ωB97M-V in C-PCM": 37.1}, {"member": "SiF₃–NHSiH₃", "ωB97M-V": 40.2, "PBE0-D3(BJ)": 40.7, "r²SCAN-D4": 35.0, "LC-ωPBE-D3(BJ)": 45.1, "ωB97M-V in C-PCM": 49.8}], "agreement": {"margin": 4.0, "all methods": {"on_each_member's_sign": {"agree": 2, "disagree": 0}, "on_each_pair's_order": {"agree": 0, "disagree": 0, "too_close_to_tell": 1}}, "PBE0-D3(BJ) against ωB97M-V": {"on_each_member's_sign": {"agree": 2, "disagree": 0}, "on_each_pair's_order": {"agree": 0, "disagree": 0, "too_close_to_tell": 1}, "mean_difference": 2.15, "mean_absolute_difference_as_percent_of_the_mean_size": 5.4, "mean_absolute_difference_in_changes_between_members_as_percent_of_their_mean_size": null}, "r²SCAN-D4 against ωB97M-V": {"on_each_member's_sign": {"agree": 2, "disagree": 0}, "on_each_pair's_order": {"agree": 0, "disagree": 0, "too_close_to_tell": 1}, "mean_difference": -3.55, "mean_absolute_difference_as_percent_of_the_mean_size": 9.0, "mean_absolute_difference_in_changes_between_members_as_percent_of_their_mean_size": null}, "LC-ωPBE-D3(BJ) against ωB97M-V": {"on_each_member's_sign": {"agree": 2, "disagree": 0}, "on_each_pair's_order": {"agree": 0, "disagree": 0, "too_close_to_tell": 1}, "mean_difference": 6.35, "mean_absolute_difference_as_percent_of_the_mean_size": 16.0, "mean_absolute_difference_in_changes_between_members_as_percent_of_their_mean_size": null}, "ωB97M-V in C-PCM against ωB97M-V": {"on_each_member's_sign": {"agree": 2, "disagree": 0}, "on_each_pair's_order": {"agree": 0, "disagree": 0, "too_close_to_tell": 1}, "mean_difference": 3.8, "mean_absolute_difference_as_percent_of_the_mean_size": 14.6, "mean_absolute_difference_in_changes_between_members_as_percent_of_their_mean_size": null}}}]}